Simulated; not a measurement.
{"material": "P6₃mc GaN(10-10) on I4₁/amd TaBO₄(110)", "family": "junctions of semiconductors and insulators", "design": {"substrate": "TaBO4", "film": "GaN", "fit": 1}, "method": "One abrupt interface between two stoichiometric slabs in vacuum, at 0 K, with the film strained to the substrate. Indices are on the axes of each space group's standard setting. Each crystal was relaxed beforehand in r²SCAN+rVV10 in VASP. The learned potential PET-MAD ranked its faces and endings, and with D3 chose the arrangement, and but for magnetic metals and some other magnets set the film's thinning and inner displacements and each slab's far face, which DFT holds as they are. r²SCAN+rVV10 in our DFT code (PAW, 480 eV, dipole correction) relaxed up to 6 Å on each side of the interface, and the same atoms of each slab alone, for up to three pairs of endings. The values are those of the pair with the highest work of separation less the cost of its two cuts, which is the potential's less what the bare slabs gain in DFT. That pair's bare substrate is then looked up in a table, made once beforehand, of the slabs that this library's calculations relaxed for the same cut of that face. The lowest in the same cell and on the same k-mesh is taken, unless one on another mesh, or in a smaller cell that tiles this one, is clearly lower. Any with more paired anions is passed over. The table's slab is run as it stands, in this cell and on this k-mesh, and here it's 0.07 J/m² lower than the search's own. So the work of separation, the substrate's bare levels and the dipole are that slab's. The bare film is the search's own, and may not be its lowest. The field that carries the joined cell's band edges to the interface is still fitted with the search's own slab. Band edges are those of the unstrained bulk crystals in HSE06, plus any spin–orbit shift, lined up by the atoms' potentials in each slab's middle, and followed to the interface along any field there. The spin–orbit shifts of TaBO₄ and GaN are from r²SCAN in VASP.", "check_against_measurements": {"summary": "The valence offsets were compared with published measurements on 103 pairs, whatever face was measured, and the conduction offsets on 40, many of them derived from measured gaps. They were 0.91 and 0.93 eV off (root mean square). Half of the valence offsets were within 0.38 eV, but 19 missed by over 1 eV, and the worst by 3.9 eV. Sorted afterwards, those with a face that is said to be made neutral by a partly filled plane, or with a warning of a field, did no better than predicting no change, and those with a gap of over 6 eV were about 1.2 eV off. The work and the dipole are unchecked. About a fifth of the library was added after this comparison: most of its magnets, ordered alloys and semimetals, every crystal of over 24 atoms, and those with Pr, Nd or a noble gas.", "properties": {"valence offset": {"bar": "missed, with a mean error in a change of 0.92 eV, against a bar of 0.35 and 1.76 for predicting no change", "least_change_taken_as_resolved": "0.95 eV"}, "conduction offset": {"bar": "missed, with a mean error in a change of 0.70 eV, against a bar of 0.35 and 1.42 for predicting no change", "least_change_taken_as_resolved": "0.95 eV"}}}, "warnings": ["Nothing tests how far the two crystals would react in time, or whether this interface could be grown. Other faces, endings or oxygen contents can give very different values."], "caution": "Some of these results are doubtful; see the notes after them.", "substrate": {"formula": "TaBO4", "space_group": "I4_1/amd", "lattice_lengths_A": [6.203, 6.203, 5.486], "face": "(110)", "cells_in_the_ending": 1, "outer_planes_before_relaxing": "O₂, TaB at 0.8 Å, O₂ at 1.6 Å, O₂ at 2.2 Å", "on_the_relaxed_bare_face": "each element's outermost atom lies at a depth of 0.0 Å for O, 0.7 Å for B and 1.3 Å for Ta", "hse06_gap_eV": 5.28, "r2scan_rvv10_gap_without_spin_orbit_coupling_eV": 4.11, "spin_orbit_coupling_included": true, "bare_ionisation_energy_eV": 9.16, "bare_electron_affinity_eV": 3.88}, "film": {"formula": "GaN", "space_group": "P6_3mc", "lattice_lengths_A": [3.182, 3.182, 5.183], "face": "(10-10)", "cells_in_the_ending": 1, "outer_planes_before_relaxing": "GaN, GaN at 0.9 Å, GaN at 2.8 Å", "on_the_relaxed_bare_face": "each element's outermost atom lies at a depth of 0.0 Å for N and 0.3 Å for Ga", "note": "The lattice lengths are the unstrained crystal's, and the bare levels the strained film's.", "hse06_gap_eV": 3.2, "r2scan_rvv10_gap_without_spin_orbit_coupling_eV": 2.32, "spin_orbit_coupling_included": true, "bare_ionisation_energy_eV": 6.6, "bare_electron_affinity_eV": 3.4}, "fit": "3 cells of GaN(10-10) on 2 of TaBO₄(110), with [0001] along [1-1-1], in 48.1 Å² and 180 atoms; the film is strained by +2.3% and −4.9% in the plane and +1.0% along its normal", "values": {"valence_offset_eV": 2.88, "conduction_offset_eV": 0.8, "work_of_separation_J_per_m2": 1.05, "shortest_distance_across_A": 2.0, "interface_dipole_eV": 0.31, "alignment": "staggered (type II), with the lower conduction edge in TaBO₄ and the higher valence edge in GaN"}, "standard_errors": {}, "definitions": {"valence_offset_eV": "The film's valence edge less the substrate's.", "conduction_offset_eV": "The film's conduction edge less the substrate's.", "work_of_separation_J_per_m2": "The energy to part the interface into two relaxed slabs, with the film still strained.", "shortest_distance_across_A": "The shortest distance between an atom of the substrate and one of the film.", "interface_dipole_eV": "How far joining raises the film's levels against the substrate's, from where a common vacuum level puts them."}, "search": ["the learned potential PET-MAD, with D3's dispersion, relaxed 32 placings, and has a work of separation of 1.16 J/m² for this one, against its own bare slabs", "TaBO₄ ends, before relaxing and in one cell of its face, in O₂, TaB at 0.8 Å, O₂ at 1.6 Å, O₂ at 2.2 Å", "GaN ends, before relaxing and in one cell of its face, in GaN, GaN at 0.9 Å, GaN at 2.8 Å"], "other_endings": [], "bonding": "shortest distance across 2.00 Å (Ga–O, the film's atom first); contacts within 1.17 times their covalent radii and 0.7 Å of both atoms' shortest: Ga–O 6.2 per nm² at 2.00–2.16 Å, N–Ta 2.1 per nm² at 2.06 Å", "structure": {"cell_A": [[5.173, 0.0, 0.0], [0.645, 9.303, 0.0], [0.0, 0.0, 50.4]], "symbols": "O O Ta B O O O O Ta B O O O O Ta B O O O O Ta B O O O O Ta B O O O O Ta B O O O O Ta B O O O O Ta B O O O O Ta B O O O O Ta B O O O O Ta B O O O O Ta B O O O O Ta B O O O O Ta B O O O O Ta B O O O O Ta B O O Ga N Ga N Ga N Ga N Ga N Ga N Ga N Ga N Ga N Ga N Ga N Ga N Ga N Ga N Ga N Ga N Ga N Ga N Ga N Ga N Ga N Ga N Ga N Ga N Ga N Ga N Ga N Ga N Ga N Ga N Ga N Ga N Ga N Ga N Ga N Ga N Ga N Ga N Ga N Ga N Ga N Ga N", "substrate_atoms": 96, "positions_from_the_learned_potential_A": [[3.9, 1.04, 7.01], [4.21, 3.6, 7.0], [2.59, 0.0, 8.0], [4.04, 2.32, 7.74], [2.8, 2.05, 8.63], [5.27, 2.61, 8.64], [1.19, 0.38, 9.34], [1.72, 4.28, 9.34], [1.46, 2.33, 10.09], [5.17, 0.0, 10.13], [5.03, 1.22, 10.9], [3.06, 3.43, 10.89], [0.47, 3.43, 11.51], [2.44, 1.23, 11.51], [4.04, 2.33, 12.29], [2.59, -0.0, 12.29], [4.32, 4.25, 13.08], [3.76, 0.4, 13.08], [2.63, 2.72, 13.7], [0.28, 1.93, 13.7], [0.0, 0.0, 14.49], [1.45, 2.33, 14.49], [1.3, 3.56, 15.27], [1.61, 1.09, 15.27], [4.2, 1.09, 15.89], [3.88, 3.56, 15.89], [2.59, -0.0, 16.68], [4.04, 2.33, 16.68], [2.87, 1.93, 17.46], [5.22, 2.72, 17.46], [1.18, 0.4, 18.09], [1.73, 4.25, 18.09], [1.45, 2.33, 18.87], [0.0, 0.0, 18.87], [5.04, 1.21, 19.68], [3.08, 3.41, 19.66], [0.5, 3.42, 20.3], [2.47, 1.18, 20.26], [4.07, 2.26, 21.08], [3.24, 9.3, 21.1], [4.37, 4.26, 21.85], [3.78, 0.39, 21.9], [2.54, 2.71, 22.22], [0.2, 2.01, 22.73], [0.7, 9.29, 23.44], [1.61, 2.25, 23.27], [2.05, 3.46, 24.19], [1.78, 1.03, 23.93], [1.63, 5.69, 7.01], [1.94, 8.25, 7.0], [5.5, 4.65, 8.0], [1.78, 6.98, 7.74], [0.54, 6.7, 8.63], [3.01, 7.26, 8.64], [4.1, 5.03, 9.34], [4.63, 8.93, 9.34], [4.36, 6.98, 10.09], [2.91, 4.65, 10.13], [2.76, 5.88, 10.9], [0.8, 8.08, 10.89], [3.38, 8.08, 11.51], [5.35, 5.88, 11.51], [1.78, 6.98, 12.29], [5.5, 4.65, 12.29], [2.06, 8.9, 13.08], [1.5, 5.05, 13.08], [5.54, 7.38, 13.7], [3.19, 6.58, 13.7], [2.91, 4.65, 14.49], [4.36, 6.98, 14.49], [4.21, 8.21, 15.27], [4.52, 5.75, 15.27], [1.93, 5.75, 15.89], [1.62, 8.21, 15.89], [5.5, 4.65, 16.68], [1.78, 6.98, 16.68], [0.6, 6.58, 17.46], [2.95, 7.38, 17.46], [4.08, 5.05, 18.09], [4.64, 8.9, 18.09], [4.36, 6.98, 18.87], [2.91, 4.65, 18.87], [2.74, 5.88, 19.68], [0.79, 8.09, 19.67], [3.37, 8.09, 20.29], [5.32, 5.89, 20.3], [1.74, 7.04, 21.08], [0.32, 4.65, 21.01], [2.01, 8.91, 21.87], [1.43, 5.09, 21.88], [5.57, 7.34, 22.77], [3.2, 6.67, 22.38], [2.92, 4.68, 22.99], [4.19, 7.08, 23.41], [4.03, 8.31, 24.1], [3.89, 5.79, 24.27], [5.04, 4.31, 43.11], [3.26, 4.28, 43.4], [2.53, 2.77, 42.54], [0.59, 2.71, 42.45], [5.08, 2.76, 40.56], [3.15, 2.73, 40.63], [2.42, 1.21, 39.68], [0.47, 1.18, 39.66], [5.21, 4.31, 37.83], [3.26, 4.28, 37.84], [2.51, 2.76, 36.89], [0.57, 2.73, 36.88], [5.1, 2.76, 35.05], [3.16, 2.73, 35.06], [2.41, 1.21, 34.1], [0.46, 1.18, 34.09], [5.21, 4.31, 32.26], [3.26, 4.28, 32.28], [2.51, 2.76, 31.32], [0.57, 2.73, 31.31], [5.11, 2.75, 29.46], [3.16, 2.7, 29.49], [2.4, 1.18, 28.53], [0.46, 1.13, 28.53], [5.23, 4.34, 26.7], [3.29, 4.27, 26.8], [2.34, 2.79, 26.02], [0.49, 2.7, 25.99], [5.25, 7.42, 43.11], [3.47, 7.38, 43.4], [2.75, 5.87, 42.54], [0.81, 5.82, 42.45], [5.3, 5.86, 40.56], [3.37, 5.83, 40.63], [2.64, 4.31, 39.68], [0.69, 4.28, 39.66], [5.42, 7.41, 37.83], [3.48, 7.38, 37.84], [2.73, 5.86, 36.89], [0.78, 5.83, 36.88], [5.32, 5.86, 35.05], [3.37, 5.83, 35.06], [2.62, 4.31, 34.1], [0.68, 4.28, 34.09], [5.42, 7.41, 32.26], [3.48, 7.38, 32.28], [2.73, 5.86, 31.32], [0.78, 5.83, 31.31], [5.32, 5.89, 29.46], [3.38, 5.86, 29.51], [2.62, 4.32, 28.61], [0.68, 4.29, 28.59], [5.45, 7.4, 26.58], [3.51, 7.46, 26.73], [2.73, 5.89, 26.02], [0.9, 5.82, 25.84], [4.82, 1.21, 43.11], [3.04, 1.18, 43.4], [2.96, 8.97, 42.54], [1.02, 8.92, 42.45], [5.51, 8.96, 40.56], [3.58, 8.93, 40.63], [2.85, 7.41, 39.68], [0.9, 7.38, 39.66], [4.99, 1.21, 37.83], [3.05, 1.18, 37.84], [2.94, 8.96, 36.89], [1.0, 8.93, 36.88], [5.53, 8.96, 35.05], [3.59, 8.93, 35.06], [2.84, 7.41, 34.1], [0.89, 7.38, 34.09], [4.99, 1.21, 32.26], [3.05, 1.18, 32.28], [2.94, 8.96, 31.32], [1.0, 8.93, 31.31], [5.53, 8.94, 29.48], [3.59, 8.93, 29.51], [2.83, 7.44, 28.55], [0.89, 7.41, 28.49], [4.98, 1.18, 26.69], [3.05, 1.13, 26.66], [2.97, 8.97, 25.64], [1.01, 8.92, 25.46]], "relaxed_positions_A": [[3.9, 1.04, 7.01], [4.21, 3.6, 7.0], [2.59, 0.0, 8.0], [4.04, 2.32, 7.74], [2.8, 2.05, 8.63], [5.27, 2.61, 8.64], [1.19, 0.38, 9.34], [1.72, 4.28, 9.34], [1.46, 2.33, 10.09], [5.17, 0.0, 10.13], [5.03, 1.22, 10.9], [3.06, 3.43, 10.89], [0.47, 3.43, 11.51], [2.44, 1.23, 11.51], [4.04, 2.33, 12.29], [2.59, 0.0, 12.29], [4.32, 4.25, 13.08], [3.76, 0.4, 13.08], [2.63, 2.72, 13.7], [0.28, 1.93, 13.7], [0.0, 0.0, 14.49], [1.45, 2.33, 14.49], [1.3, 3.56, 15.27], [1.61, 1.09, 15.27], [4.2, 1.09, 15.89], [3.88, 3.56, 15.89], [2.59, 0.0, 16.68], [4.04, 2.33, 16.68], [2.87, 1.93, 17.46], [5.22, 2.72, 17.46], [1.18, 0.4, 18.09], [1.73, 4.25, 18.09], [1.45, 2.33, 18.87], [0.0, 0.0, 18.87], [5.03, 1.22, 19.66], [3.08, 3.41, 19.65], [0.5, 3.42, 20.29], [2.45, 1.2, 20.26], [4.07, 2.26, 21.08], [3.25, 9.3, 21.1], [4.37, 4.26, 21.84], [3.78, 0.4, 21.89], [2.57, 2.72, 22.24], [0.18, 2.01, 22.71], [0.72, 9.29, 23.44], [1.59, 2.28, 23.27], [1.92, 3.51, 24.14], [1.78, 1.05, 23.92], [1.63, 5.69, 7.01], [1.94, 8.25, 7.0], [5.5, 4.65, 8.0], [1.78, 6.98, 7.74], [0.54, 6.7, 8.63], [3.01, 7.26, 8.64], [4.1, 5.03, 9.34], [4.63, 8.93, 9.34], [4.36, 6.98, 10.09], [2.91, 4.65, 10.13], [2.76, 5.88, 10.9], [0.8, 8.08, 10.89], [3.38, 8.08, 11.51], [5.35, 5.88, 11.51], [1.78, 6.98, 12.29], [5.5, 4.65, 12.29], [2.06, 8.9, 13.08], [1.5, 5.05, 13.08], [5.54, 7.38, 13.7], [3.19, 6.58, 13.7], [2.91, 4.65, 14.49], [4.36, 6.98, 14.49], [4.21, 8.21, 15.27], [4.52, 5.75, 15.27], [1.93, 5.75, 15.89], [1.62, 8.21, 15.89], [5.5, 4.65, 16.68], [1.78, 6.98, 16.68], [0.6, 6.58, 17.46], [2.95, 7.38, 17.46], [4.08, 5.05, 18.09], [4.64, 8.9, 18.09], [4.36, 6.98, 18.87], [2.91, 4.65, 18.87], [2.74, 5.89, 19.66], [0.79, 8.08, 19.67], [3.37, 8.08, 20.29], [5.32, 5.9, 20.28], [1.74, 7.04, 21.08], [0.33, 4.66, 21.01], [2.02, 8.91, 21.87], [1.46, 5.09, 21.84], [5.58, 7.33, 22.74], [3.18, 6.66, 22.39], [2.92, 4.68, 23.02], [4.21, 7.07, 23.41], [4.05, 8.31, 24.08], [3.94, 5.78, 24.24], [5.06, 4.28, 43.11], [3.28, 4.25, 43.4], [2.55, 2.74, 42.54], [0.62, 2.68, 42.45], [5.11, 2.73, 40.56], [3.17, 2.7, 40.63], [2.44, 1.18, 39.68], [0.49, 1.14, 39.66], [5.23, 4.28, 37.83], [3.29, 4.25, 37.84], [2.54, 2.73, 36.89], [0.59, 2.7, 36.88], [5.12, 2.73, 35.05], [3.18, 2.7, 35.06], [2.43, 1.18, 34.11], [0.48, 1.15, 34.1], [5.23, 4.28, 32.27], [3.29, 4.25, 32.28], [2.54, 2.73, 31.32], [0.59, 2.7, 31.31], [5.14, 2.72, 29.47], [3.18, 2.67, 29.49], [2.42, 1.14, 28.54], [0.49, 1.09, 28.54], [5.26, 4.31, 26.68], [3.31, 4.23, 26.78], [2.35, 2.75, 26.02], [0.51, 2.66, 25.96], [5.28, 7.38, 43.11], [3.49, 7.35, 43.4], [2.77, 5.84, 42.54], [0.83, 5.78, 42.45], [5.32, 5.83, 40.56], [3.39, 5.8, 40.63], [2.66, 4.28, 39.68], [0.71, 4.24, 39.66], [5.45, 7.38, 37.83], [3.5, 7.35, 37.84], [2.75, 5.83, 36.89], [0.81, 5.8, 36.88], [5.34, 5.83, 35.05], [3.39, 5.8, 35.06], [2.64, 4.28, 34.11], [0.7, 4.25, 34.1], [5.45, 7.38, 32.27], [3.5, 7.35, 32.28], [2.75, 5.83, 31.32], [0.81, 5.8, 31.31], [5.35, 5.85, 29.47], [3.4, 5.82, 29.5], [2.64, 4.28, 28.61], [0.71, 4.26, 28.57], [5.47, 7.37, 26.58], [3.53, 7.42, 26.73], [2.74, 5.86, 26.03], [0.92, 5.8, 25.81], [4.85, 1.18, 43.11], [3.06, 1.15, 43.4], [2.98, 8.94, 42.54], [1.05, 8.88, 42.45], [5.54, 8.93, 40.56], [3.6, 8.9, 40.63], [2.87, 7.38, 39.68], [0.92, 7.35, 39.66], [5.02, 1.18, 37.83], [3.07, 1.15, 37.84], [2.97, 8.93, 36.89], [1.02, 8.9, 36.88], [5.55, 8.93, 35.05], [3.61, 8.9, 35.06], [2.86, 7.38, 34.11], [0.91, 7.35, 34.1], [5.02, 1.18, 32.27], [3.07, 1.15, 32.28], [2.97, 8.93, 31.32], [1.02, 8.9, 31.31], [5.56, 8.91, 29.49], [3.62, 8.9, 29.51], [2.86, 7.41, 28.56], [0.92, 7.38, 28.48], [5.0, 1.15, 26.71], [3.07, 1.1, 26.65], [2.99, 8.94, 25.66], [1.04, 8.89, 25.43]], "largest_force_eV_per_A": 0.036}, "notes_on_the_results": {"warnings": ["The method joins the film to the table's slab again only where under 0.5 J/m² of work is left, so this joined cell is the search's own, and may not be the lowest. A lower one would have a higher work, and could have another line-up and dipole.", "The comparison with measurements had each search's own bare slabs and joined cell, so it doesn't test a work that is found this way."]}, "run_times": ["structure search with the learned potential PET-MAD and D3 (180 atoms): 400 s on 16 vCPUs (AMD EPYC).", "r²SCAN+rVV10 potentials and edges of a bulk crystal in our DFT code, 2 runs (4 to 12 atoms): 6 to 7 s each on 16 vCPUs (AMD EPYC, Intel Xeon).", "HSE06 band edges of a bulk crystal in our DFT code, 2 runs (4 to 12 atoms): 8 to 9 s each on 16 vCPUs (AMD EPYC, Intel Xeon).", "r²SCAN+rVV10 relaxation of a slab in our DFT code, 3 runs (84 to 180 atoms): 79 to 642 s each on 16 vCPUs (AMD EPYC).", "r²SCAN+rVV10 single point of a slab in our DFT code, 3 runs (84 to 180 atoms): 27 to 131 s each on 16 vCPUs (AMD EPYC).", "r²SCAN+rVV10 single point of the table's slab in our DFT code (96 atoms): 43 s on 16 vCPUs (Intel Xeon).", "HSE06 band edges of TaBO₄, at listed points and over the zone, in our DFT code (12 atoms): 14 s on 16 vCPUs (Intel Xeon).", "HSE06 band edges of GaN, at listed points and over the zone, in our DFT code (4 atoms): 8 s on 16 vCPUs (AMD EPYC)."]}